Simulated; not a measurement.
{"formula": "BaTcH9", "space_group": "P6_3/mmc", "property": "band gap", "method": {"name": "HSE06, without phonons or spin–orbit coupling, but for the values that name the coupling", "program": "dft", "known_error": "In our tests on crystals other than halides to which it gave 4 to 6 eV, HSE06 missed 14 measured band gaps by 0.4 eV on average, nearly always too narrow, and 28 edges of absorption by as much, either way."}, "structure": {"cell": {"a": 5.207, "c": 9.653}, "sites": [["Ba", "2a", 0, 0, 0], ["Tc", "2c", "1/3", "2/3", 0.25], ["H", "6h", 0.1515, 0.303, 0.25], ["H", "12k", 0.466, 0.932, 0.1276]], "relaxed_in": "r²SCAN", "starting_structure": "a guess, made by putting other elements into another crystal's structure, and relaxing or resizing it with learned potentials"}, "values": {"band_gap_eV": 4.5, "gap_type": "direct", "valence_top_at": "Γ", "conduction_bottom_at": "Γ", "least_direct_gap_eV": 4.5, "band_gap_with_spin_orbit_eV": 4.43}, "ground_state": {"method": "r²SCAN", "program": "dft", "energy_above_hull_meV_per_atom": 0, "band_gap_eV": 3.84, "magnetic_order": "none"}, "notes_on_the_results": {"notes": ["The gap with spin–orbit coupling is HSE06's, less the 0.07 eV that the coupling takes from the gap in r²SCAN on this structure."]}, "run_times": {"this_property": ["HSE06 single point with band energies (22 atoms, 32 k-points, bands at 1 k-point): 11 s on 16 vCPUs (Intel Xeon).", "r²SCAN+SOC single point with band energies (22 atoms, 75 k-points, with a search for the band edges over many further k-points): 13 s on 16 vCPUs (Intel Xeon).", "Together these used 6.4 vCPU-minutes.", "Of these, the runs added for a study of the band edges with spin–orbit coupling (methods run: r²SCAN+SOC) used 3.5 vCPU-minutes.", "A calculation may also rest on runs that weren't added for it."]}}